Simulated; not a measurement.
{"reaction": "IrCp(CO) + SiH4 → IrH(SiH3)Cp(CO)", "what": "Oxidative addition in the gas: the metal inserts into the Si–H bond of SiH4.", "abbreviations": {"Cp": "cyclopentadienyl, C5H5"}, "about": "One reaction of two uncharged molecules in the gas. The first is a precursor for atomic layer or chemical vapour deposition, a fragment of one or the product of its earlier exchanges, and the other a co-reactant, etchant, by-product or radical that it may meet. Such reactions run where doses overlap, and are only analogues of those on a surface. The reaction was listed by rule, so the same pair may react faster in another way, and its molecules may never have been made. Each is taken as a monomer, though some, such as BH3 and many of Al's, dimerise. Formulas show which atoms are joined, and no multiple bonds.", "method": {"program": "PySCF 2.15.1, in Gaussian basis sets with density fitting. Elements beyond Kr have scalar-relativistic core potentials, and lighter ones no relativity.", "search": "The learned potential OrbMol-v2 searched each molecule's shapes, conformers and spins. It sought the path from random guesses with the bonds half made, and by drawing the free molecules together, and followed each saddle down on both sides. Isomers of one complex are taken to interconvert freely.", "structures": "The lowest few forms of each molecule and the lowest path's saddles were relaxed in ωB97X-D3(BJ), in def2-TZVP with def2-SVP on C and H. So were that path's intermediates, and the reactants' complex and the deepest one where the potential binds them by over 34 kJ/mol, in one whole spin. That functional also gave the harmonic vibrations (by finite differences), the dipoles, the Mayer bond orders and the Hirshfeld charges, whose free atoms are spherical, spin-restricted Hartree–Fock ones.", "energies": "Single points on those structures in def2-TZVPD, with no counterpoise correction. ωB97M-V is the main method, and each molecule has the spin that is lowest in it. Open shells are unrestricted, and so is a singlet saddle, pair's complex or molecule with a partly filled d shell, where ωB97X-D3(BJ) finds that lower. Those states were tested for stability only in that functional, from which the others start. The d⁰ molecules of Cr, Ru and Os were tested too, unless a doubt says otherwise, but are taken as open shells only where all four functionals prefer that by 8 kJ/mol or more, since exact exchange favours it. Other singlet molecules are restricted and untested. r²SCAN has no exact exchange, and usually puts barriers too low. Spin–orbit coupling is left out, but for the levels of free O, OH and halogen atoms, which are from separate first-order PBE0 runs in our DFT code.", "CCSD(T)": "On restricted Hartree–Fock orbitals with a frozen core, in def2-TZVPP, plus MP2's change on going to def2-QZVPP. It isn't extrapolated to a complete basis. Transition metals' outer s and p shells, and the d shells of Ga to Br and In to I, are correlated in these valence bases with no counterpoise correction, which overbinds their saddles and complexes (by up to 26 kJ/mol, or 39%, in a few tests in MP2).", "thermal_terms": "Ideal gases at 1 bar, of rigid rotors with unscaled harmonic vibrations, each in one conformer. The entropy of modes under about 100 cm⁻¹ is damped by Grimme's formula. All the methods share these terms.", "rates": "Transition-state theory from the free reactants over each saddle, with Eckart's tunnelling. That is in series with their meeting, as hard spheres 5 Å across, and with the products' parting, by detailed balance with such a meeting (or for a single product, with its falling apart at kT/h). They're forward rates, in the limit of high pressure, with any complex in a steady state. An error of 10 kJ/mol changes one eightfold at 300 °C. The shared entropies' error can be tenfold too, and isn't in the spread."}, "known_errors": ["Against measurements on small molecules, ωB97M-V missed three of our five marks. Its reaction enthalpies are off by 7 kJ/mol on average (8%) in 27 cases with no transition metal, which passed, and by 20 (24%) in 14 with one, which missed. Its 16 rates of abstraction are off threefold on average, which passed. Its 12 other rates are off twentyfold, and their changes between like cases by 106%, which missed. The worst are its only two of transition metals: Ti(NMe2)4 with NH3 is ten million times too slow, for no known reason, and Fe(CO)4 with H2, which changes spin, 20,000 times too fast. Its 20 activation energies are off by 7 kJ/mol (42%), which missed. In that order CCSD(T), which lacks that Ti case, is off by 6%, 16%, elevenfold, eightfold and 21%. Four more cases have no calculated rate. Nearly all the rates are of silanes and germanes, and none is of Mo, W, Ru, Rh or Ir, nor of an exchange between centres, a silylation, an addition to an oxo or a transfer of O.", "In 47 random cases with a rate, most of them small, a separate search from other random starts gave one over ten times higher in 1 (2%), by 300,000 times, and over ten times lower in 2.", "DFT refines only the potential's lowest saddle for a stage, unless that fails. "], "molecules": {"IrCp(CO)": {"spin": "triplet", "other_spins_over_it_kJ_mol": {"singlet, as one determinant that mixes spins (⟨S²⟩ is 0.56 in ωB97M-V), so the pure spin's gap can be twice this": {"ωB97M-V": 9.7, "PW6B95-D3(BJ)": 6.1, "PBE0-D3(BJ)": 8.6, "r²SCAN-D4": 11.7}}, "charges_e": ["Ir +0.03"], "dipole_D": 2.92, "symmetry_number": 1}, "SiH4": {"spin": "singlet", "reacting_bonds": ["Si–H 1.48 Å, order 0.96"], "charges_e": ["Si +0.29"], "dipole_D": 0.0, "symmetry_number": 12}, "IrH(SiH3)Cp(CO)": {"spin": "singlet", "reacting_bonds": ["Ir–Si 2.34 Å, order 0.94", "Ir–H 1.58 Å, order 0.83"], "charges_e": ["Ir +0.06"], "dipole_D": 4.08, "symmetry_number": 1}}, "the_parted_bond_in_the_product": "Si–H 2.51 Å, order 0.09", "reaction_enthalpy_at_298_K_kJ_mol": {"ωB97M-V": -292.0, "PW6B95-D3(BJ)": -283.1, "PBE0-D3(BJ)": -294.8, "r²SCAN-D4": -286.5, "CCSD(T)": -305.0, "range": "21.9 kJ/mol, 7% of their mean size", "signs": "agree"}, "of_which_zero_point_kJ_mol": 11.4, "reaction_entropy_at_298_K_J_mol_K": -156.5, "ωB97M-V_reaction_free_energy_at_1_bar_kJ_mol": {"100 °C": -233.2, "200 °C": -217.2, "300 °C": -201.3, "400 °C": -185.6}, "paths": [{"whole_spin": "singlet", "tries": 72, "path": "The lowest found. A lower one may exist.", "stages": [{"no_saddle_in_DFT": "On the potential the free reactants can fall together into the product with no barrier. ωB97X-D3(BJ) single points at 26 places on that approach, from +11 to -329 kJ/mol over those molecules in their lowest spins, rise by 5 kJ/mol, so there may be a barrier of up to about that, but a search from their top found no saddle of this reaction."}]}, {"whole_spin": "triplet", "tries": 168, "path": "The lowest found. A lower one may exist.", "stages": [{"saddle_between": "an intermediate with both the old and the new bonds and the product, by descents in DFT", "imaginary_mode_cm-1": "187i", "enthalpy_over_the_free_reactants_at_298_K_kJ_mol": {"ωB97M-V": 4.9, "PW6B95-D3(BJ)": -0.7, "PBE0-D3(BJ)": -10.9, "r²SCAN-D4": -15.5, "range": "20.4 kJ/mol, of values near zero", "signs": "differ"}, "of_which_zero_point_kJ_mol": -4.3, "entropy_at_298_K_J_mol_K": -129.9, "parting": ["Si–H 1.67 Å, order 0.61"], "forming": ["Ir–Si 2.40 Å, order 0.60", "Ir–H 1.75 Å, order 0.37"], "charge_on_the_first_reactants_atoms_e": 0.01, "spin_on_them": 1.7, "structure_Å": "Ir 0.00 0.00 0.00; C 2.27 1.14 0.71; H 2.63 1.23 1.73; C 1.55 2.11 -0.02; H 1.25 3.09 0.35; C 1.18 1.54 -1.29; H 0.68 2.08 -2.10; C 1.76 0.23 -1.38; H 1.79 -0.40 -2.26; C 2.36 -0.04 -0.11; H 2.89 -0.96 0.16; C -1.34 0.53 1.23; O -2.20 0.84 1.93; Si -1.00 -2.01 -0.85; H -0.26 -2.51 0.37; H -1.01 -0.43 -1.37; H -2.44 -2.32 -0.68; H -0.48 -2.76 -2.03"}]}], "rates": {"whole_spin": "singlet", "no_saddle": "The methods enter only by the reaction's free energy, so their agreement says nothing of the rate's error.", "°C": [100, 200, 300, 400], "log10_rate_constant_cm3_per_molecule_and_s": {"hard spheres": [-9.4, -9.3, -9.3, -9.3]}, "ωB97M-V_log10_chance_per_collision": [0.0, 0.0, 0.0, 0.0], "ωB97M-V_limited_at_300_°C_by": "the reactants' meeting, so this is only a ceiling, and the need to line up can make the real rate far lower"}, "doubts": ["A single product has to lose its energy in collisions, so at a reactor's low pressure the rate can be far lower, or the product may fall apart in another way.", "An open 5d shell has strong spin–orbit coupling, which is left out, and can move these energies by tens of kJ/mol.", "Some of these results are doubtful; see the notes after them."], "notes_on_the_results": {"doubts": ["A stage of the singlet path has no saddle in DFT, and its rate takes that stage to be no bottleneck.", "In DFT the triplet path stops at an intermediate, and the rest of the way wasn't followed, so a higher saddle may have been missed.", "The rate is the singlet path's, which the reactants in their lowest spins can reach only by a change of spin. That crossing wasn't calculated, and can make it far slower.", "The triplet path, which the reactants enter with no crossing, gives a log10 rate constant of -13.4 at 300 °C in ωB97M-V, which is what would remain if they never crossed on the way in."]}, "run_times": ["search over shapes, conformers and spins, with the learned potential OrbMol-v2, 3 runs (5 to 18 atoms): 13 to 139 s each on 4 vCPUs (AMD EPYC, Intel Xeon).", "ωB97X-D3(BJ) relaxations and vibrations, and single points in four functionals, in PySCF, 2 runs (13 to 18 atoms): 1,469 to 1,896 s each on 8 vCPUs (AMD EPYC).", "ωB97X-D3(BJ) relaxations and vibrations, and single points in four functionals, in PySCF (5 atoms): 24 s on 4 vCPUs (AMD EPYC).", "search for a reaction's path, with the learned potential OrbMol-v2, 3 runs (18 atoms): 524 to 1,434 s each on 16 vCPUs (AMD EPYC).", "ωB97X-D3(BJ) single points along a path, and a saddle search from its top, in PySCF (18 atoms): 7,397 s on 8 vCPUs (AMD EPYC).", "ωB97X-D3(BJ) saddle search and vibrations, and single points in four functionals, in PySCF (18 atoms): 6,255 s on 8 vCPUs (Intel Xeon).", "CCSD(T) in a triple-zeta basis, and MP2 in that and a quadruple-zeta one, in PySCF, 2 runs (13 to 18 atoms): 7,617 to 8,916 s each on 32 vCPUs (AMD EPYC).", "CCSD(T) in a triple-zeta basis, and MP2 in that and a quadruple-zeta one, in PySCF (5 atoms): 38 s on 4 vCPUs (AMD EPYC)."]}